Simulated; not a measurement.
{"material": "Pna2₁ ZnGeN₂(010) on F-43m ZnSe(110)", "family": "junctions of semiconductors and insulators", "design": {"substrate": "ZnSe", "film": "ZnGeN2", "fit": 1}, "method": "One abrupt interface between two stoichiometric slabs in vacuum, at 0 K, with the film strained to the substrate. Indices are on the axes of each space group's standard setting. Each crystal was relaxed beforehand in r²SCAN+rVV10 in VASP. The learned potential PET-MAD ranked its faces and endings, and with D3 chose the arrangement, and but for magnetic metals and some other magnets set the film's thinning and inner displacements and each slab's far face, which DFT holds as they are. r²SCAN+rVV10 in our DFT code (PAW, 480 eV, dipole correction) relaxed up to 6 Å on each side of the interface, and the same atoms of each slab alone, for up to three pairs of endings. The values are those of the pair with the highest work of separation less the cost of its two cuts, which is the potential's less what the bare slabs gain in DFT. Band edges are those of the unstrained bulk crystals in HSE06, plus any spin–orbit shift from r²SCAN in VASP, lined up by the atoms' potentials in each slab's middle, and followed to the interface along any field there.", "check_against_measurements": {"summary": "The valence offsets were compared with published measurements on 103 pairs, whatever face was measured, and the conduction offsets on 40, many of them derived from measured gaps. They were 0.91 and 0.93 eV off (root mean square). Half of the valence offsets were within 0.38 eV, but 19 missed by over 1 eV, and the worst by 3.9 eV. Sorted afterwards, those with a face that is said to be made neutral by a partly filled plane, or with a warning of a field, did no better than predicting no change, and those with a gap of over 6 eV were about 1.2 eV off. The work and the dipole are unchecked. About a fifth of the library was added after this comparison: most of its magnets, ordered alloys and semimetals, every crystal of over 24 atoms, and those with Pr, Nd or a noble gas.", "properties": {"valence offset": {"bar": "missed, with a mean error in a change of 0.92 eV, against a bar of 0.35 and 1.76 for predicting no change", "least_change_taken_as_resolved": "0.95 eV"}, "conduction offset": {"bar": "missed, with a mean error in a change of 0.70 eV, against a bar of 0.35 and 1.42 for predicting no change", "least_change_taken_as_resolved": "0.95 eV"}}}, "known_limit": "Our DFT code often warns that a k-mesh, which is shifted off Γ, lacks the crystal's symmetry. For 107 bulk crystals with that warning, the HSE06 gaps were within 0.1 eV of VASP's. Its effect on the slabs is untested.", "warnings": ["Nothing tests how far the two crystals would react in time, or whether this interface could be grown. Other faces, endings or oxygen contents can give very different values."], "substrate": {"formula": "ZnSe", "space_group": "F-43m", "lattice_lengths_A": [5.645, 5.645, 5.645], "face": "(110)", "cells_in_the_ending": 1, "outer_planes_before_relaxing": "ZnSe, ZnSe at 2.0 Å", "on_the_relaxed_bare_face": "each element's outermost atom lies at a depth of 0.0 Å for Se and 0.6 Å for Zn", "hse06_gap_eV": 2.34, "r2scan_rvv10_gap_without_spin_orbit_coupling_eV": 1.87, "spin_orbit_coupling_included": true, "bare_ionisation_energy_eV": 6.18, "bare_electron_affinity_eV": 3.84}, "film": {"formula": "ZnGeN2", "space_group": "Pna2_1", "lattice_lengths_A": [5.439, 6.42, 5.182], "face": "(010)", "cells_in_the_ending": 1, "outer_planes_before_relaxing": "ZnGeN₂, ZnGeN₂ at 1.7 Å", "on_the_relaxed_bare_face": "each element's outermost atom lies at a depth of 0.0 Å for N, 0.3 Å for Zn and 0.4 Å for Ge", "note": "The lattice lengths are the unstrained crystal's, and the bare levels the strained film's.", "hse06_gap_eV": 3.26, "r2scan_rvv10_gap_without_spin_orbit_coupling_eV": 2.27, "spin_orbit_coupling_included": true, "bare_ionisation_energy_eV": 7.0, "bare_electron_affinity_eV": 3.74}, "fit": "3 cells of ZnGeN₂(010) on 4 of ZnSe(110), with [100] along [001], in 90.1 Å² and 224 atoms; the film is strained by +3.8% and +2.7% in the plane and −1.8% along its normal", "values": {"valence_offset_eV": -0.79, "conduction_offset_eV": 0.13, "work_of_separation_J_per_m2": 0.86, "shortest_distance_across_A": 2.0, "interface_dipole_eV": 0.03, "alignment": "between types I and II, as the two conduction edges are nearly level"}, "standard_errors": {}, "definitions": {"valence_offset_eV": "The film's valence edge less the substrate's.", "conduction_offset_eV": "The film's conduction edge less the substrate's.", "work_of_separation_J_per_m2": "The energy to part the interface into two relaxed slabs, with the film still strained.", "shortest_distance_across_A": "The shortest distance between an atom of the substrate and one of the film.", "interface_dipole_eV": "How far joining raises the film's levels against the substrate's, from where a common vacuum level puts them."}, "search": ["the learned potential PET-MAD, with D3's dispersion, relaxed 32 placings of 2 pairs of endings, and has a work of separation of 0.82 J/m² for this one", "ZnSe ends, before relaxing and in one cell of its face, in ZnSe, ZnSe at 2.0 Å", "ZnGeN₂ ends, before relaxing and in one cell of its face, in ZnGeN₂, ZnGeN₂ at 1.7 Å"], "other_endings": ["in the same DFT with ZnGeN₂ ending in another arrangement of the same planes, which ranks 0.11 J/m² behind: valence offset −0.81 eV, conduction offset +0.11 eV, dipole −0.02 eV and work of separation 0.77 J/m², with a bare ionisation energy of 6.97 eV for ZnGeN₂ and N–Zn nearest across (its joined cell's furthest atom, of Zn, moved 0.83 Å)"], "bonding": "shortest distance across 2.00 Å (N–Zn, the film's atom first); contacts within 1.17 times their covalent radii and 0.7 Å of both atoms' shortest: N–Zn 3.3 per nm² at 2.00–2.05 Å, Ge–Se 2.2 per nm² at 2.57–2.64 Å, Zn–Zn 1.1 per nm² at 2.59 Å, Zn–Se 2.2 per nm² at 2.67–2.74 Å", "structure": {"cell_A": [[0.0, 5.645, 0.0], [-15.966, 0.0, 0.0], [0.0, 0.0, 50.4]], "symbols": "Zn Se Zn Se Zn Se Zn Se Zn Se Zn Se Zn Se Zn Se Zn Se Zn Se Zn Se Zn Se Zn Se Zn Se Zn Se Zn Se Zn Se Zn Se Zn Se Zn Se Zn Se Zn Se Zn Se Zn Se Zn Se Zn Se Zn Se Zn Se Zn Se Zn Se Zn Se Zn Se Zn Se Zn Se Zn Se Zn Se Zn Se Zn Se Zn Se Zn Se N Ge Zn N N Zn Ge N N Ge Zn N N Zn Ge N N Ge Zn N N Zn Ge N N Ge Zn N N Zn Ge N N Ge Zn N N Zn Ge N N Ge Zn N N Zn Ge N N Ge Zn N N Zn Ge N N Ge Zn N N Zn Ge N N Ge Zn N N Zn Ge N N Ge Zn N N Zn Ge N N Ge Zn N N Zn Ge N N Ge Zn N N Zn Ge N N Ge Zn N N Zn Ge N N Ge Zn N N Zn Ge N N Ge Zn N N Zn Ge N N Ge Zn N N Zn Ge N N Ge Zn N N Zn Ge N N Ge Zn N N Zn Ge N", "substrate_atoms": 80, "positions_from_the_learned_potential_A": [[-9.98, 3.24, 7.14], [-7.99, 4.36, 6.51], [-11.97, 5.63, 8.58], [-9.98, 1.41, 8.68], [-9.98, 2.83, 10.68], [-11.97, 4.25, 10.63], [-11.97, 0.0, 12.65], [-9.98, 1.41, 12.65], [-9.98, 2.82, 14.64], [-11.97, 4.23, 14.64], [-11.97, 0.0, 16.64], [-9.98, 1.41, 16.64], [-9.98, 2.82, 18.63], [-11.97, 4.23, 18.63], [-11.93, 0.02, 20.63], [-9.95, 1.38, 20.63], [-10.07, 2.65, 22.73], [-11.93, 4.31, 22.66], [-12.38, 5.64, 24.72], [-10.09, 1.13, 24.64], [-5.99, 3.24, 7.14], [-3.99, 4.36, 6.51], [-7.98, 5.63, 8.58], [-5.99, 1.41, 8.68], [-5.99, 2.83, 10.68], [-7.98, 4.25, 10.63], [-7.98, 0.0, 12.65], [-5.99, 1.41, 12.65], [-5.99, 2.82, 14.64], [-7.98, 4.23, 14.64], [-7.98, 0.0, 16.64], [-5.99, 1.41, 16.64], [-5.99, 2.82, 18.63], [-7.98, 4.23, 18.63], [-7.99, 5.51, 20.73], [-6.03, 1.37, 20.62], [-5.95, 2.57, 22.76], [-7.99, 3.95, 22.66], [-8.02, 5.48, 24.55], [-5.88, 0.97, 24.61], [-2.0, 3.24, 7.14], [-0.0, 4.36, 6.51], [-3.99, 5.63, 8.58], [-2.0, 1.41, 8.68], [-1.99, 2.83, 10.68], [-3.99, 4.25, 10.63], [-3.99, 0.0, 12.65], [-2.0, 1.41, 12.65], [-2.0, 2.82, 14.64], [-3.99, 4.23, 14.64], [-3.99, 0.0, 16.64], [-2.0, 1.41, 16.64], [-2.0, 2.82, 18.63], [-3.99, 4.23, 18.63], [-4.04, 0.01, 20.61], [-2.0, 1.42, 20.61], [-1.97, 3.02, 22.43], [-4.03, 4.18, 22.54], [-3.63, 5.49, 24.51], [-2.1, 1.73, 24.48], [-13.97, 3.24, 7.14], [-11.98, 4.36, 6.51], [-15.96, 5.63, 8.58], [-13.97, 1.41, 8.68], [-13.97, 2.83, 10.68], [-15.97, 4.25, 10.63], [0.0, 0.0, 12.65], [-13.97, 1.41, 12.65], [-13.97, 2.82, 14.64], [0.0, 4.23, 14.64], [0.0, 0.0, 16.64], [-13.97, 1.41, 16.64], [-13.97, 2.82, 18.63], [0.0, 4.23, 18.63], [-15.95, 0.08, 20.55], [-13.96, 1.45, 20.63], [-13.93, 3.06, 22.45], [-15.95, 4.47, 22.65], [-15.94, 0.73, 24.18], [-13.9, 1.89, 24.56], [-2.97, 2.14, 43.89], [-2.25, 0.6, 43.47], [-15.49, 2.05, 43.62], [-0.49, 0.32, 43.65], [-3.12, 5.08, 42.34], [-2.33, 3.21, 42.31], [-5.02, 5.06, 42.24], [-0.26, 3.27, 42.15], [-0.25, 0.44, 40.73], [-4.99, 2.25, 40.65], [-2.34, 0.35, 40.59], [-3.1, 2.29, 40.57], [-0.45, 3.06, 39.17], [-15.65, 5.0, 39.08], [-2.34, 3.1, 39.07], [-2.92, 4.91, 38.98], [-2.92, 2.09, 37.59], [-2.34, 0.28, 37.51], [-15.65, 2.18, 37.5], [-0.45, 0.24, 37.41], [-3.11, 5.11, 36.01], [-2.34, 3.16, 35.93], [-5.0, 5.06, 35.92], [-0.26, 3.26, 35.83], [-0.25, 0.44, 34.44], [-5.0, 2.24, 34.35], [-2.35, 0.34, 34.34], [-3.11, 2.28, 34.26], [-0.45, 3.06, 32.86], [-15.65, 5.0, 32.78], [-2.34, 3.1, 32.77], [-2.92, 4.91, 32.68], [-2.92, 2.09, 31.29], [-2.34, 0.28, 31.19], [-15.64, 2.18, 31.22], [-0.45, 0.26, 31.11], [-3.09, 5.12, 29.68], [-2.34, 3.17, 29.64], [-4.99, 5.09, 29.65], [-0.25, 3.27, 29.59], [-0.26, 0.47, 28.12], [-4.98, 2.28, 28.08], [-2.36, 0.34, 27.91], [-3.1, 2.25, 27.92], [-0.45, 3.26, 26.72], [-15.43, 4.93, 26.68], [-2.26, 3.25, 26.57], [-3.04, 4.85, 26.31], [-8.29, 2.14, 43.89], [-7.57, 0.6, 43.47], [-4.85, 2.05, 43.62], [-5.81, 0.32, 43.65], [-8.45, 5.08, 42.34], [-7.65, 3.21, 42.31], [-10.34, 5.06, 42.24], [-5.58, 3.27, 42.15], [-5.57, 0.44, 40.73], [-10.32, 2.25, 40.65], [-7.66, 0.35, 40.59], [-8.42, 2.29, 40.57], [-5.77, 3.06, 39.17], [-5.0, 5.0, 39.08], [-7.66, 3.1, 39.07], [-8.24, 4.91, 38.98], [-8.24, 2.09, 37.59], [-7.66, 0.28, 37.51], [-5.0, 2.18, 37.5], [-5.77, 0.24, 37.41], [-8.43, 5.11, 36.01], [-7.67, 3.16, 35.93], [-10.32, 5.06, 35.92], [-5.58, 3.26, 35.83], [-5.58, 0.44, 34.44], [-10.32, 2.24, 34.35], [-7.67, 0.34, 34.34], [-8.43, 2.28, 34.26], [-5.77, 3.06, 32.86], [-5.0, 5.0, 32.78], [-7.66, 3.1, 32.77], [-8.24, 4.91, 32.68], [-8.24, 2.09, 31.29], [-7.66, 0.28, 31.21], [-4.99, 2.18, 31.22], [-5.77, 0.25, 31.13], [-8.42, 5.11, 29.71], [-7.64, 3.18, 29.71], [-10.33, 5.08, 29.64], [-5.55, 3.28, 29.6], [-5.6, 0.5, 28.2], [-10.38, 2.27, 28.05], [-7.67, 0.38, 28.01], [-8.47, 2.23, 27.98], [-5.82, 3.25, 26.76], [-5.01, 5.03, 26.64], [-7.58, 3.33, 26.86], [-8.32, 4.87, 26.43], [-13.61, 2.14, 43.89], [-12.9, 0.6, 43.47], [-10.17, 2.05, 43.62], [-11.13, 0.32, 43.65], [-13.77, 5.08, 42.34], [-12.97, 3.21, 42.31], [-15.66, 5.06, 42.24], [-10.9, 3.27, 42.15], [-10.89, 0.44, 40.73], [-15.64, 2.25, 40.65], [-12.98, 0.35, 40.59], [-13.75, 2.29, 40.57], [-11.09, 3.06, 39.17], [-10.33, 5.0, 39.08], [-12.98, 3.1, 39.07], [-13.56, 4.91, 38.98], [-13.56, 2.09, 37.59], [-12.98, 0.28, 37.51], [-10.33, 2.18, 37.5], [-11.09, 0.24, 37.41], [-13.75, 5.11, 36.01], [-12.99, 3.16, 35.93], [-15.65, 5.06, 35.92], [-10.9, 3.26, 35.83], [-10.9, 0.44, 34.44], [-15.64, 2.24, 34.35], [-12.99, 0.34, 34.34], [-13.75, 2.28, 34.26], [-11.09, 3.06, 32.86], [-10.33, 5.0, 32.78], [-12.98, 3.1, 32.77], [-13.56, 4.91, 32.68], [-13.56, 2.09, 31.29], [-12.98, 0.28, 31.2], [-10.33, 2.18, 31.21], [-11.09, 0.25, 31.12], [-13.76, 5.12, 29.7], [-12.97, 3.18, 29.67], [-15.65, 5.08, 29.64], [-10.89, 3.28, 29.58], [-10.92, 0.48, 28.16], [-15.67, 2.28, 28.08], [-12.98, 0.37, 28.01], [-13.78, 2.28, 27.99], [-11.18, 3.22, 26.71], [-10.28, 4.98, 26.59], [-12.97, 3.24, 26.64], [-13.5, 4.94, 26.3]], "relaxed_positions_A": [[-9.98, 3.24, 7.14], [-7.99, 4.36, 6.51], [-11.97, 5.63, 8.58], [-9.98, 1.41, 8.68], [-9.98, 2.83, 10.68], [-11.97, 4.25, 10.63], [-11.97, 0.0, 12.65], [-9.98, 1.41, 12.65], [-9.98, 2.82, 14.64], [-11.97, 4.23, 14.64], [-11.97, 0.0, 16.64], [-9.98, 1.41, 16.64], [-9.98, 2.82, 18.63], [-11.97, 4.23, 18.63], [-11.93, 0.02, 20.63], [-9.95, 1.38, 20.62], [-10.07, 2.66, 22.73], [-11.93, 4.32, 22.66], [-12.39, 5.64, 24.73], [-10.09, 1.15, 24.64], [-5.99, 3.24, 7.14], [-3.99, 4.36, 6.51], [-7.98, 5.63, 8.58], [-5.99, 1.41, 8.68], [-5.99, 2.83, 10.68], [-7.98, 4.25, 10.63], [-7.98, 0.0, 12.65], [-5.99, 1.41, 12.65], [-5.99, 2.82, 14.64], [-7.98, 4.23, 14.64], [-7.98, 0.0, 16.64], [-5.99, 1.41, 16.64], [-5.99, 2.82, 18.63], [-7.98, 4.23, 18.63], [-7.99, 5.51, 20.73], [-6.03, 1.37, 20.62], [-5.96, 2.58, 22.76], [-7.99, 3.97, 22.67], [-8.02, 5.5, 24.58], [-5.87, 0.99, 24.6], [-2.0, 3.24, 7.14], [-0.0, 4.36, 6.51], [-3.99, 5.63, 8.58], [-2.0, 1.41, 8.68], [-1.99, 2.83, 10.68], [-3.99, 4.25, 10.63], [-3.99, 0.0, 12.65], [-2.0, 1.41, 12.65], [-2.0, 2.82, 14.64], [-3.99, 4.23, 14.64], [-3.99, 0.0, 16.64], [-2.0, 1.41, 16.64], [-2.0, 2.82, 18.63], [-3.99, 4.23, 18.63], [-4.05, 0.02, 20.6], [-2.0, 1.42, 20.6], [-1.97, 3.03, 22.42], [-4.04, 4.18, 22.53], [-3.63, 5.48, 24.51], [-2.12, 1.74, 24.48], [-13.97, 3.24, 7.14], [-11.98, 4.36, 6.51], [-15.96, 5.63, 8.58], [-13.97, 1.41, 8.68], [-13.97, 2.83, 10.68], [-15.97, 4.25, 10.63], [0.0, 0.0, 12.65], [-13.97, 1.41, 12.65], [-13.97, 2.82, 14.64], [0.0, 4.23, 14.64], [0.0, 0.0, 16.64], [-13.97, 1.41, 16.64], [-13.97, 2.82, 18.63], [0.0, 4.23, 18.63], [-15.95, 0.07, 20.55], [-13.96, 1.46, 20.63], [-13.93, 3.07, 22.45], [-15.96, 4.48, 22.67], [-15.95, 0.74, 24.19], [-13.91, 1.89, 24.57], [-2.96, 2.14, 43.9], [-2.25, 0.59, 43.48], [-15.49, 2.04, 43.62], [-0.49, 0.31, 43.65], [-3.12, 5.08, 42.35], [-2.33, 3.21, 42.32], [-5.01, 5.06, 42.24], [-0.25, 3.26, 42.15], [-0.24, 0.43, 40.73], [-4.99, 2.24, 40.65], [-2.33, 0.35, 40.6], [-3.1, 2.29, 40.57], [-0.44, 3.06, 39.17], [-15.64, 5.0, 39.09], [-2.34, 3.1, 39.08], [-2.91, 4.9, 38.99], [-2.91, 2.08, 37.6], [-2.34, 0.28, 37.51], [-15.64, 2.18, 37.5], [-0.44, 0.24, 37.42], [-3.1, 5.1, 36.02], [-2.34, 3.16, 35.94], [-5.0, 5.06, 35.93], [-0.25, 3.25, 35.84], [-0.25, 0.43, 34.45], [-5.0, 2.24, 34.36], [-2.34, 0.34, 34.35], [-3.1, 2.28, 34.27], [-0.44, 3.06, 32.87], [-15.64, 5.0, 32.79], [-2.34, 3.1, 32.78], [-2.91, 4.9, 32.69], [-2.91, 2.08, 31.3], [-2.34, 0.28, 31.19], [-15.63, 2.18, 31.22], [-0.45, 0.25, 31.12], [-3.09, 5.11, 29.69], [-2.34, 3.16, 29.63], [-4.99, 5.08, 29.66], [-0.25, 3.26, 29.6], [-0.27, 0.46, 28.12], [-4.98, 2.27, 28.08], [-2.36, 0.33, 27.91], [-3.1, 2.25, 27.92], [-0.45, 3.26, 26.73], [-15.43, 4.94, 26.66], [-2.26, 3.24, 26.57], [-3.04, 4.85, 26.31], [-8.29, 2.14, 43.9], [-7.57, 0.59, 43.48], [-4.84, 2.04, 43.62], [-5.81, 0.31, 43.65], [-8.44, 5.08, 42.35], [-7.65, 3.21, 42.32], [-10.33, 5.06, 42.24], [-5.57, 3.26, 42.15], [-5.56, 0.43, 40.73], [-10.31, 2.24, 40.65], [-7.66, 0.35, 40.6], [-8.42, 2.29, 40.57], [-5.76, 3.06, 39.17], [-5.0, 5.0, 39.09], [-7.66, 3.1, 39.08], [-8.23, 4.9, 38.99], [-8.23, 2.08, 37.6], [-7.66, 0.28, 37.51], [-5.0, 2.18, 37.5], [-5.77, 0.24, 37.42], [-8.43, 5.1, 36.02], [-7.66, 3.16, 35.94], [-10.32, 5.06, 35.93], [-5.57, 3.25, 35.84], [-5.57, 0.43, 34.45], [-10.32, 2.24, 34.36], [-7.66, 0.34, 34.35], [-8.42, 2.28, 34.27], [-5.76, 3.06, 32.87], [-5.0, 5.0, 32.79], [-7.66, 3.1, 32.78], [-8.23, 4.9, 32.69], [-8.23, 2.08, 31.3], [-7.65, 0.28, 31.21], [-4.99, 2.18, 31.22], [-5.76, 0.25, 31.14], [-8.42, 5.1, 29.72], [-7.64, 3.17, 29.7], [-10.32, 5.07, 29.64], [-5.55, 3.27, 29.6], [-5.6, 0.5, 28.21], [-10.37, 2.26, 28.06], [-7.66, 0.37, 28.01], [-8.47, 2.23, 28.0], [-5.82, 3.25, 26.77], [-5.01, 5.03, 26.65], [-7.59, 3.31, 26.84], [-8.32, 4.86, 26.44], [-13.61, 2.14, 43.9], [-12.89, 0.59, 43.48], [-10.17, 2.04, 43.62], [-11.13, 0.31, 43.65], [-13.76, 5.08, 42.35], [-12.97, 3.21, 42.32], [-15.66, 5.06, 42.24], [-10.9, 3.26, 42.15], [-10.89, 0.43, 40.73], [-15.63, 2.24, 40.65], [-12.98, 0.35, 40.6], [-13.74, 2.29, 40.57], [-11.09, 3.06, 39.17], [-10.32, 5.0, 39.09], [-12.98, 3.1, 39.08], [-13.55, 4.9, 38.99], [-13.56, 2.08, 37.6], [-12.98, 0.28, 37.51], [-10.32, 2.18, 37.5], [-11.09, 0.24, 37.42], [-13.75, 5.1, 36.02], [-12.98, 3.16, 35.94], [-15.64, 5.06, 35.93], [-10.89, 3.25, 35.84], [-10.89, 0.43, 34.45], [-15.64, 2.24, 34.36], [-12.98, 0.34, 34.35], [-13.75, 2.28, 34.27], [-11.09, 3.06, 32.87], [-10.32, 5.0, 32.79], [-12.98, 3.1, 32.78], [-13.55, 4.9, 32.69], [-13.56, 2.08, 31.3], [-12.98, 0.28, 31.2], [-10.32, 2.18, 31.21], [-11.09, 0.25, 31.13], [-13.76, 5.12, 29.7], [-12.97, 3.18, 29.66], [-15.65, 5.07, 29.64], [-10.89, 3.27, 29.59], [-10.92, 0.47, 28.17], [-15.67, 2.27, 28.08], [-12.98, 0.37, 28.0], [-13.78, 2.27, 27.99], [-11.18, 3.22, 26.72], [-10.28, 4.98, 26.59], [-12.97, 3.23, 26.64], [-13.5, 4.94, 26.3]], "largest_force_eV_per_A": 0.031}, "run_times": ["structure search with the learned potential PET-MAD and D3 (224 atoms): 867 s on 16 vCPUs (AMD EPYC).", "r²SCAN+rVV10 potentials and edges of a bulk crystal in our DFT code, 2 runs (2 to 16 atoms): 5 to 10 s each on 16 vCPUs (AMD EPYC, Intel Xeon).", "HSE06 band edges of a bulk crystal in our DFT code, 2 runs (2 to 16 atoms): 6 to 16 s each on 16 vCPUs (AMD EPYC).", "r²SCAN+rVV10 relaxation of a slab in our DFT code, 5 runs (80 to 224 atoms): 78 to 896 s each on 16 vCPUs (AMD EPYC, Intel Xeon).", "r²SCAN+rVV10 single point of a slab in our DFT code, 5 runs (80 to 224 atoms): 69 to 775 s each on 16 vCPUs (AMD EPYC, Intel Xeon)."]}